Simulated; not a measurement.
{"series": "Local modes of Cl_O–H_i in α-Al₂O₃, by charge", "what_changes": "the charge", "about": "These values are gathered from the members' own records, and the series may have further members that aren't given here. A pair of members is compared in the methods that have both. The methods disagree on it if two put it in opposite orders, each by more than any stated margin, and it's otherwise too close to tell if one is within that margin. Signs are counted likewise. A percentage is null where the mean size is within the margin. Agreement between methods doesn't show that they're right.", "quantities": [{"quantity": "the harmonic wavenumber of the highest local vibrational mode of the defect's light atoms and their neighbours, in cm⁻¹", "methods_and_checks": ["Plane-wave PAW DFT in VASP, by finite displacements, in cells of 64 to 224 sites. Each method relaxes the defect itself, on one fixed lattice. A mode counts as local only outside the host's phonon bands, so a defect with none may still vibrate faster than one whose mode lies in a gap between them. Another method's value is for the mode that is highest in r²SCAN, though it may not be that method's own highest. It's r²SCAN's value times their ratio, which may be from a smaller cell or fewer k-points. A small v is a vacancy. For modes of H, r²SCAN passed a check against 43 measured lines, mostly stretches, in Si, Ge, III–V and II–VI compounds and oxides. Taking the anharmonic fundamental where one is given, it was 3.3% off on average and 12% at worst, and its changes between defects in one host were 15% off, with the right sign in all 61 that were over 3%. Ten of those stretches have only a harmonic value, which was 5% too high on average. With the same anharmonic shifts, HSE06 was about 4% off (mostly too high), PBEsol 6% (mostly too low) and RPBE 3%."], "members": [{"member": "0", "note": "In r²SCAN it lies 190% above the host's phonon bands. The light atom with the largest share is H (98%), which is nearest to Al at 1.54 Å and Al at 1.64 Å.", "r²SCAN": 2540.0, "HSE06": 2533.0, "PBEsol": 2426.0, "RPBE": 2459.0}, {"member": "+2", "note": "In r²SCAN it lies 277% above the host's phonon bands. The light atom with the largest share is H (94%), which is nearest to O at 0.99 Å.", "r²SCAN": 3308.0, "HSE06": 3389.0, "PBEsol": 3056.0, "RPBE": 3193.0}], "agreement": {"margin": 10.0, "all methods": {"on_each_member's_sign": {"agree": 2, "disagree": 0}, "on_each_pair's_order": {"agree": 1, "disagree": 0}}, "HSE06 against r²SCAN": {"on_each_member's_sign": {"agree": 2, "disagree": 0}, "on_each_pair's_order": {"agree": 1, "disagree": 0}, "mean_difference": 37.0, "mean_absolute_difference_as_percent_of_the_mean_size": 1.5, "mean_absolute_difference_in_changes_between_members_as_percent_of_their_mean_size": 11.5}, "PBEsol against r²SCAN": {"on_each_member's_sign": {"agree": 2, "disagree": 0}, "on_each_pair's_order": {"agree": 1, "disagree": 0}, "mean_difference": -183.0, "mean_absolute_difference_as_percent_of_the_mean_size": 6.3, "mean_absolute_difference_in_changes_between_members_as_percent_of_their_mean_size": 18.0}, "RPBE against r²SCAN": {"on_each_member's_sign": {"agree": 2, "disagree": 0}, "on_each_pair's_order": {"agree": 1, "disagree": 0}, "mean_difference": -98.0, "mean_absolute_difference_as_percent_of_the_mean_size": 3.4, "mean_absolute_difference_in_changes_between_members_as_percent_of_their_mean_size": 4.4}}}]}